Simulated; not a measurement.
{"film": "amorphous In–Ga–Zn oxide (In:Ga:Zn = 3:1:2)", "defect": "an added N₂ molecule", "series": "N₂ molecules in amorphous In–Ga–Zn oxide (In:Ga:Zn = 3:1:2), from site to site", "method": "Plane-wave PAW DFT in our DFT code, at the one k-point (¼, ¼, ¼) and at the film's own fixed lattice. r²SCAN found the structures, with the middle of a smooth cutoff at 330 eV in the searches and then at 540 eV. HSE06, DD-PBE0 and HISS are single points at those structures, at 510 eV. DD-PBE0 has 1/ε∞ = 0.26 of exact exchange, by the film's calculated ε∞, and HISS is a double range-separated hybrid. An even number of electrons was relaxed without spin, and then tested for a lower magnetic state in r²SCAN, but not in the hybrids. \"HSE06, relaxed\" is no single point, but has each structure converged again in HSE06. At each charge DFT relaxed starting structures about the site. Where a first round of those gave a form of the wanted sort, with an even number of electrons, a learned potential proposed more. The lowest form of that sort was taken, which needn't be the lowest in the cell. Where hops were searched, it then settled, step by step, into any lower minimum that it reaches with its charge kept, either over less than 0.2 eV or, if that minimum is no hop away, by a way no higher than its lowest hop. The film wasn't annealed about it. Only whole, neutral N₂ was searched. The first starts lay within about 3.5 Å of the chosen O, and were followed wherever they relaxed to. No dispersion correction was added, which would lower a molecule's energy in the film. Its turning and rattling are treated as harmonic vibrations, which is crude in a wide void. A formation energy counts from the free molecule at rest. The edges are from a 2×2×2 mesh through Γ. Electrons that spread over more than a quarter of the atoms are the band's, and give no value. Atoms' charges and spins, lengths and harmonic wavenumbers are r²SCAN's, the last with all but the defect's own atoms held. A free energy adds the ideal gases, those atoms' modes and an O₂'s spin states, less the chosen O's three modes for each O of the film that those atoms include or replace, and no other change in the film's vibrations or edges. To see whether the glass itself had relaxed, each of r²SCAN's forms was undone and relaxed, which can miss a gain. A form one hop away wasn't, and may include one. It's the end of a hop that was recorded, and others may end lower. In, Ga and Zn count as bonded to O, F or N within 2.65, 2.35 and 2.5 Å, and to Cl within 0.35 more. Two anions are bonded within 2.1 Å, or 2.3 with Cl. A metal's count of O leaves out an added O₂. Its bond to O is broken or made if it passes that length by 0.15 Å on both sides. Coordinates are in Å from the middle of the defect's anions, or from the O that has most of a lone hole, as are a form's distances to the chosen site and to other forms. The film's change leaves out any atom that is added or taken out, with its bonds.", "film's_making": "The film is modelled by 7 cubic, periodic and stoichiometric cells of 168 atoms, with no surface and no hydrogen of their own. A learned potential cooled each from a melt, at 10 K/ps from 1,900 to 700 K, at no pressure. 1 more of this film's cells was dropped for beginning to crystallise. r²SCAN relaxed the cells to zero pressure, though a cube keeps a shear stress of about 1 GPa, and aged them: it put a vacancy (neutral, and +2) or a proton at each O, or a hydride beside each metal atom, relaxed, undid that and relaxed again, and kept any form that was over 0.04 eV lower with no O–O or metal–metal bond. A wider search can still find lower ones. A sputtered or ALD film isn't made so, and its structure may differ.", "known_errors": "At 30 sites of ten such defects in three compositions, r²SCAN's search was repeated with up to twice the starts and other random shakes. Of their 55 forms, 51 kept their energy within 0.05 eV. The other four differed by 0.3 to 0.5 eV (20 to 35% of r²SCAN's mean gap), two each way, so a search can miss a lower form. In cells four times as large, relaxed again in r²SCAN at the lower cutoff and with no new search, 55 formation energies moved by 0.13 eV, and 39 levels by 0.12 (root mean squares; both about 9% of that gap). Those of charged added O, of two holes and of two trapped electrons moved by up to 0.5. At the same structures, 16 r²SCAN levels differed in VASP by 0.04 eV, and 47 formation energies by 0.08 (root mean squares; 3 and 6% of that gap).", "lab_check": "No energy or level of this defect in an amorphous film was compared with a measurement, so those and their trends with composition are unchecked.", "cell": {"atoms": "In36 Ga12 Zn24 O96", "side_Å": 13.01, "film's_density_g/cm³": 6.19}, "site": "cell 5, site 86, an O that was chosen beside its cell's widest void", "cell's_gap_eV": {"r²SCAN": 1.22, "HSE06": 2.31, "DD-PBE0": 3.1, "HISS": 3.22, "HSE06, relaxed": 2.38}, "charges": [{"charge": "0", "starting_structures": "27", "it_is": "an N₂ molecule", "bonds": ["N–N at 1.099 Å"], "its_anions": [{"atom": "N", "its_metals_(and_how_many_O_each_has)": "none", "Bader_charge_e": -0.08}, {"atom": "N", "its_metals_(and_how_many_O_each_has)": "In at 2.47 Å (5 O)", "Bader_charge_e": -0.11}], "from_the_chosen_site_Å": 2.48, "film's_change": {"furthest_move": "O by 0.27 Å"}, "atoms_within_3.5_Å_xyz": "N 0.24 0.21 -0.45; N -0.24 -0.21 0.45; O 2.17 0.99 1.07; In 0.37 2.41 1.25; O -1.95 1.34 1.45; O -2.37 -1.45 0.05; O -0.67 -0.32 -2.69; O 1.15 -1.99 1.69; O 2.21 -1.27 -1.31; O -0.02 2.80 -0.78; In -0.99 -2.39 1.33; In -1.17 1.66 -2.20; O -0.18 -3.03 -0.58; In -1.54 -2.01 -1.82; In 2.97 0.64 -0.83; Ga 2.18 -2.33 0.19; In 1.89 -0.31 2.77; O 0.31 1.25 3.13", "its_own_atoms'_wavenumbers_cm⁻¹": [2312, 332, 328, 289, 248, 199], "formation_energy_eV": {"r²SCAN": 1.92, "HSE06": 2.4, "DD-PBE0": 2.37, "HISS": 2.34, "HSE06, relaxed": 2.39}, "to_add_for_a_free_energy_eV": {"against": "1 bar of N₂", "100 °C": 0.66}}], "note_on_the_runs": "A run of rough relaxations has up to four, with the time of all and the steps of the longest.", "run_times": ["rough r²SCAN relaxations of a search, in our DFT code, 8 runs (168 to 170 atoms): 98 to 993 s each on 4 vCPUs (AMD EPYC, Intel Xeon).", "relaxations with a learned potential, and not DFT (170 atoms): 7 s on one shared H100.", "r²SCAN relaxation and single point, in our DFT code, 2 runs (168 to 170 atoms): 215 to 557 s each on 8 vCPUs (AMD EPYC, Intel Xeon).", "single points in HSE06, DD-PBE0, HISS, with the search for lower states, in our DFT code (170 atoms): 50 s on one H100.", "HSE06 relaxation and single point, in our DFT code (170 atoms): 24 s on one H100.", "r²SCAN force constants by finite differences, in our DFT code, 2 runs (168 to 170 atoms): 196 to 1,430 s each on 8 vCPUs (AMD EPYC, Intel Xeon).", "the molecule N₂ in each method, with its modes, in our DFT code (2 atoms): 130 s on 8 vCPUs (AMD EPYC).", "rough r²SCAN relaxations of a search, in our DFT code (168 atoms): 72 s on 8 vCPUs (AMD EPYC).", "single points in HSE06, DD-PBE0, HISS, with the search for lower states, in our DFT code (168 atoms): 47 s on one H200.", "HSE06 relaxation and single point, in our DFT code (168 atoms): 25 s on one H200.", "single points in r²SCAN, HSE06, DD-PBE0, HISS, with the search for lower states, in our DFT code (168 atoms): 123 s on one H200.", "single points in HSE06, with the search for lower states, in our DFT code (168 atoms): 37 s on one H200."]}